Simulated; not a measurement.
{"series": "Solutes and the host's own atoms diffusing along the Σ5 (310)[001] symmetric tilt boundary of Ag (fcc)", "what_changes": "the moving element", "about": "These values are gathered from the members' own records, and the series may have further members that aren't given here. A pair of members is compared in the methods that have both. The methods disagree on it if two put it in opposite orders, each by more than any stated margin, and it's otherwise too close to tell if one is within that margin. Signs are counted likewise. A percentage is null where the mean size is within the margin. Agreement between methods doesn't show that they're right.", "quantities": [{"quantity": "activation energy in the easiest direction, in eV", "methods_and_checks": ["r²SCAN forms and saddles in the DFT code, from a learned potential's search, with the other methods as single points on those structures, scaled to their own lattices. They're at 0 K, with one defect in a small periodic cell. Each activation energy counts from the lowest state in its own cell, so a boundary that binds the mover can have a higher one than the crystal and still carry more. H, B, C, N and O were made to travel only as interstitials. This sort missed its lab check, of activation energies in metals. Differences between guests in one metal were off by 0.41 eV, or 148% of their measured size. Differences between metals' self-diffusion were off by 0.50 eV, or 54% of their measured size. Most guests' measurements are of the triple product, which includes segregation, and were compared with the route's top over the guest in the perfect crystal. The median of three of our higher-energy boundaries stood for a polycrystal. Each was taken in its easiest direction, though a real polycrystal needs the harder ones too."], "members": [{"member": "H", "r²SCAN": 0.09, "PBEsol": 0.12, "RPBE": 0.09}, {"member": "B", "r²SCAN": 0.52, "PBEsol": 0.61, "RPBE": 0.49}, {"member": "C", "r²SCAN": 0.47, "PBEsol": 0.5, "RPBE": 0.4}, {"member": "N", "r²SCAN": 0.4, "PBEsol": 0.38, "RPBE": 0.32}, {"member": "O", "r²SCAN": 0.32, "PBEsol": 0.36, "RPBE": 0.25}, {"member": "F", "r²SCAN": 0.34, "PBEsol": 0.42, "RPBE": 0.27}, {"member": "Si", "r²SCAN": 0.49, "PBEsol": 0.57, "RPBE": 0.49}, {"member": "S", "r²SCAN": 0.41, "PBEsol": 0.45, "RPBE": 0.36}, {"member": "Cl", "r²SCAN": 0.63, "PBEsol": 0.67, "RPBE": 0.61}, {"member": "Ni", "r²SCAN": 0.66, "PBEsol": 0.72, "RPBE": 0.6}, {"member": "Se", "note": "For Se as an interstitial, or on a site beside an interstitial Ag atom, at the boundary: its highest hop along [001] moves 5 atoms at once, by 8.5 Å in all, in a cell only 10.5 Å wide, so its barrier may depend on that width.", "r²SCAN": 0.59, "PBEsol": 0.68, "RPBE": 0.52}, {"member": "Ag's own atoms", "r²SCAN": 0.46, "PBEsol": 0.55, "RPBE": 0.44}, {"member": "Te", "r²SCAN": 0.81, "PBEsol": 0.96, "RPBE": 0.7}], "agreement": {"margin": 0.05, "all methods": {"on_each_member's_sign": {"agree": 13, "disagree": 0}, "on_each_pair's_order": {"agree": 60, "disagree": 0, "too_close_to_tell": 18}}, "PBEsol against r²SCAN": {"on_each_member's_sign": {"agree": 13, "disagree": 0}, "on_each_pair's_order": {"agree": 63, "disagree": 0, "too_close_to_tell": 15}, "mean_difference": 0.0615, "mean_absolute_difference_as_percent_of_the_mean_size": 13.6, "mean_absolute_difference_in_changes_between_members_as_percent_of_their_mean_size": 22.9}, "RPBE against r²SCAN": {"on_each_member's_sign": {"agree": 13, "disagree": 0}, "on_each_pair's_order": {"agree": 63, "disagree": 0, "too_close_to_tell": 15}, "mean_difference": -0.05, "mean_absolute_difference_as_percent_of_the_mean_size": 10.5, "mean_absolute_difference_in_changes_between_members_as_percent_of_their_mean_size": 18.9}}}, {"quantity": "segregation energy of the lowest state, in eV (negative where it's bound)", "methods_and_checks": ["r²SCAN forms and saddles in the DFT code, from a learned potential's search, with the other methods as single points on those structures, scaled to their own lattices. They're at 0 K, with one defect in a small periodic cell. Each activation energy counts from the lowest state in its own cell, so a boundary that binds the mover can have a higher one than the crystal and still carry more. H, B, C, N and O were made to travel only as interstitials. This sort missed its lab check, of activation energies in metals. Differences between guests in one metal were off by 0.41 eV, or 148% of their measured size. Differences between metals' self-diffusion were off by 0.50 eV, or 54% of their measured size. Most guests' measurements are of the triple product, which includes segregation, and were compared with the route's top over the guest in the perfect crystal. The median of three of our higher-energy boundaries stood for a polycrystal. Each was taken in its easiest direction, though a real polycrystal needs the harder ones too."], "members": [{"member": "H", "r²SCAN": -0.21, "PBEsol": -0.2, "RPBE": -0.19}, {"member": "B", "r²SCAN": -0.66, "PBEsol": -0.78, "RPBE": -0.48}, {"member": "C", "r²SCAN": -0.55, "PBEsol": -0.61, "RPBE": -0.39}, {"member": "N", "r²SCAN": -0.61, "PBEsol": -0.7, "RPBE": -0.48}, {"member": "O", "r²SCAN": -0.7, "PBEsol": -0.91, "RPBE": -0.61}, {"member": "F", "r²SCAN": -0.7, "PBEsol": -0.75, "RPBE": -0.56}, {"member": "Si", "r²SCAN": -0.56, "PBEsol": -0.64, "RPBE": -0.54}, {"member": "S", "r²SCAN": -0.56, "PBEsol": -0.59, "RPBE": -0.51}, {"member": "Cl", "r²SCAN": -0.65, "PBEsol": -0.67, "RPBE": -0.63}, {"member": "Ni", "r²SCAN": -0.31, "PBEsol": -0.28, "RPBE": -0.26}, {"member": "Se", "note": "For Se as an interstitial, or on a site beside an interstitial Ag atom, at the boundary: its highest hop along [001] moves 5 atoms at once, by 8.5 Å in all, in a cell only 10.5 Å wide, so its barrier may depend on that width.", "r²SCAN": -0.51, "PBEsol": -0.51, "RPBE": -0.43}, {"member": "Te", "r²SCAN": -0.64, "PBEsol": -0.7, "RPBE": -0.47}], "agreement": {"margin": 0.05, "all methods": {"on_each_member's_sign": {"agree": 12, "disagree": 0}, "on_each_pair's_order": {"agree": 35, "disagree": 5, "too_close_to_tell": 26}}, "PBEsol against r²SCAN": {"on_each_member's_sign": {"agree": 12, "disagree": 0}, "on_each_pair's_order": {"agree": 44, "disagree": 0, "too_close_to_tell": 22}, "mean_difference": -0.0567, "mean_absolute_difference_as_percent_of_the_mean_size": 11.4, "mean_absolute_difference_in_changes_between_members_as_percent_of_their_mean_size": 45.1}, "RPBE against r²SCAN": {"on_each_member's_sign": {"agree": 12, "disagree": 0}, "on_each_pair's_order": {"agree": 38, "disagree": 2, "too_close_to_tell": 26}, "mean_difference": 0.0925, "mean_absolute_difference_as_percent_of_the_mean_size": 16.7, "mean_absolute_difference_in_changes_between_members_as_percent_of_their_mean_size": 44.6}}}, {"quantity": "activation energy in the easiest direction less the perfect crystal's, in eV", "methods_and_checks": ["r²SCAN forms and saddles in the DFT code, from a learned potential's search, with the other methods as single points on those structures, scaled to their own lattices. They're at 0 K, with one defect in a small periodic cell. Each activation energy counts from the lowest state in its own cell, so a boundary that binds the mover can have a higher one than the crystal and still carry more. H, B, C, N and O were made to travel only as interstitials. This sort missed its lab check, of activation energies in metals. Differences between guests in one metal were off by 0.41 eV, or 148% of their measured size. Differences between metals' self-diffusion were off by 0.50 eV, or 54% of their measured size. Most guests' measurements are of the triple product, which includes segregation, and were compared with the route's top over the guest in the perfect crystal. The median of three of our higher-energy boundaries stood for a polycrystal. Each was taken in its easiest direction, though a real polycrystal needs the harder ones too."], "members": [{"member": "H", "r²SCAN": -0.09, "PBEsol": -0.13, "RPBE": -0.05}, {"member": "B", "r²SCAN": -0.36, "PBEsol": -0.38, "RPBE": -0.33}, {"member": "C", "r²SCAN": -0.38, "PBEsol": -0.43, "RPBE": -0.31}, {"member": "N", "r²SCAN": -0.23, "PBEsol": -0.28, "RPBE": -0.18}, {"member": "O", "r²SCAN": -0.16, "PBEsol": -0.12, "RPBE": -0.11}, {"member": "F", "r²SCAN": -0.4, "PBEsol": -0.55, "RPBE": -0.41}, {"member": "Si", "r²SCAN": -0.67, "PBEsol": -0.79, "RPBE": -0.48}, {"member": "S", "r²SCAN": -0.74, "PBEsol": -0.94, "RPBE": -0.54}, {"member": "Cl", "r²SCAN": -0.52, "PBEsol": -0.74, "RPBE": -0.31}, {"member": "Ni", "r²SCAN": -0.98, "PBEsol": -1.28, "RPBE": -0.86}, {"member": "Se", "note": "For Se as an interstitial, or on a site beside an interstitial Ag atom, at the boundary: its highest hop along [001] moves 5 atoms at once, by 8.5 Å in all, in a cell only 10.5 Å wide, so its barrier may depend on that width.", "r²SCAN": -0.62, "PBEsol": -0.8, "RPBE": -0.45}, {"member": "Ag's own atoms", "r²SCAN": -0.99, "PBEsol": -1.17, "RPBE": -0.75}, {"member": "Te", "r²SCAN": -0.38, "PBEsol": -0.49, "RPBE": -0.29}], "agreement": {"margin": 0.05, "all methods": {"on_each_member's_sign": {"agree": 12, "disagree": 0, "too_close_to_tell": 1}, "on_each_pair's_order": {"agree": 63, "disagree": 1, "too_close_to_tell": 14}}, "PBEsol against r²SCAN": {"on_each_member's_sign": {"agree": 13, "disagree": 0}, "on_each_pair's_order": {"agree": 68, "disagree": 0, "too_close_to_tell": 10}, "mean_difference": -0.122, "mean_absolute_difference_as_percent_of_the_mean_size": 25.5, "mean_absolute_difference_in_changes_between_members_as_percent_of_their_mean_size": 33.4}, "RPBE against r²SCAN": {"on_each_member's_sign": {"agree": 12, "disagree": 0, "too_close_to_tell": 1}, "on_each_pair's_order": {"agree": 65, "disagree": 1, "too_close_to_tell": 12}, "mean_difference": 0.112, "mean_absolute_difference_as_percent_of_the_mean_size": 22.5, "mean_absolute_difference_in_changes_between_members_as_percent_of_their_mean_size": 28.6}}}, {"quantity": "activation energy of that mover's dilute flux in the easiest direction less the perfect crystal's, in eV (with the segregation energy counted)", "methods_and_checks": ["r²SCAN forms and saddles in the DFT code, from a learned potential's search, with the other methods as single points on those structures, scaled to their own lattices. They're at 0 K, with one defect in a small periodic cell. Each activation energy counts from the lowest state in its own cell, so a boundary that binds the mover can have a higher one than the crystal and still carry more. H, B, C, N and O were made to travel only as interstitials. This sort missed its lab check, of activation energies in metals. Differences between guests in one metal were off by 0.41 eV, or 148% of their measured size. Differences between metals' self-diffusion were off by 0.50 eV, or 54% of their measured size. Most guests' measurements are of the triple product, which includes segregation, and were compared with the route's top over the guest in the perfect crystal. The median of three of our higher-energy boundaries stood for a polycrystal. Each was taken in its easiest direction, though a real polycrystal needs the harder ones too."], "members": [{"member": "H", "r²SCAN": -0.3, "PBEsol": -0.33, "RPBE": -0.24}, {"member": "B", "r²SCAN": -1.02, "PBEsol": -1.16, "RPBE": -0.81}, {"member": "C", "r²SCAN": -0.93, "PBEsol": -1.05, "RPBE": -0.71}, {"member": "N", "r²SCAN": -0.84, "PBEsol": -0.98, "RPBE": -0.66}, {"member": "O", "r²SCAN": -0.86, "PBEsol": -1.02, "RPBE": -0.72}, {"member": "F", "r²SCAN": -1.1, "PBEsol": -1.3, "RPBE": -0.97}, {"member": "Si", "r²SCAN": -1.23, "PBEsol": -1.43, "RPBE": -1.02}, {"member": "S", "r²SCAN": -1.3, "PBEsol": -1.53, "RPBE": -1.05}, {"member": "Cl", "r²SCAN": -1.17, "PBEsol": -1.41, "RPBE": -0.93}, {"member": "Ni", "r²SCAN": -1.28, "PBEsol": -1.55, "RPBE": -1.11}, {"member": "Se", "note": "For Se as an interstitial, or on a site beside an interstitial Ag atom, at the boundary: its highest hop along [001] moves 5 atoms at once, by 8.5 Å in all, in a cell only 10.5 Å wide, so its barrier may depend on that width.", "r²SCAN": -1.13, "PBEsol": -1.31, "RPBE": -0.87}, {"member": "Te", "r²SCAN": -1.03, "PBEsol": -1.19, "RPBE": -0.76}], "agreement": {"margin": 0.05, "all methods": {"on_each_member's_sign": {"agree": 12, "disagree": 0}, "on_each_pair's_order": {"agree": 52, "disagree": 0, "too_close_to_tell": 14}}, "PBEsol against r²SCAN": {"on_each_member's_sign": {"agree": 12, "disagree": 0}, "on_each_pair's_order": {"agree": 58, "disagree": 0, "too_close_to_tell": 8}, "mean_difference": -0.172, "mean_absolute_difference_as_percent_of_the_mean_size": 17.0, "mean_absolute_difference_in_changes_between_members_as_percent_of_their_mean_size": 25.0}, "RPBE against r²SCAN": {"on_each_member's_sign": {"agree": 12, "disagree": 0}, "on_each_pair's_order": {"agree": 53, "disagree": 0, "too_close_to_tell": 13}, "mean_difference": 0.195, "mean_absolute_difference_as_percent_of_the_mean_size": 19.2, "mean_absolute_difference_in_changes_between_members_as_percent_of_their_mean_size": 24.6}}}]}